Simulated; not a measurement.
{"material": "Pm-3m LaMg(100) on P2/c InNbO₄(110)", "family": "metals on semiconductors and insulators", "design": {"substrate": "InNbO4", "film": "LaMg", "fit": 1}, "method": "One abrupt interface between two stoichiometric slabs in vacuum, at 0 K, with the film strained to the substrate. Indices are on the axes of each space group's standard setting. Each crystal was relaxed beforehand in r²SCAN+rVV10 in VASP. The learned potential PET-MAD ranked its faces and endings, and with D3 chose the arrangement, and but for magnetic metals and some other magnets set the film's thinning and inner displacements and each slab's far face, which DFT holds as they are. r²SCAN+rVV10 in our DFT code (PAW, 480 eV, dipole correction) relaxed up to 6 Å on each side of the interface, and the same atoms of each slab alone, for up to three pairs of endings. The values are those of the pair with the highest work of separation less the cost of its two cuts, which is the potential's less what the bare slabs gain in DFT. Band edges are those of the unstrained bulk crystals in HSE06, plus any spin–orbit shift from r²SCAN in VASP, lined up by the atoms' potentials in each slab's middle, and followed to the interface along any field there.", "check_against_measurements": {"summary": "The barriers were compared with published measurements on 249 pairs, whatever face was measured and with a pair's two barriers related by its measured gap, and were 0.45 eV off for electrons and 0.53 for holes (root mean square), with the largest misses on wide gaps. Their differences between two substrates under one metal beat predicting none, though for electrons only narrowly without the gaps of over 5 eV, but those between two metals on one substrate didn't: they were 0.44 eV off against 0.38, though 70% of those measured at 0.2 eV or more had the right sign. The works were compared with those of 62 pairs, mostly from liquid drops on ceramics or glass and then raised by 28% (the median by which the solid metals' calculated surface energies exceed their liquids' measured surface tensions), and were 0.76 J/m² too high on average, most of all on nitrides, SiC and diamond, and their differences were worse than predicting none (1.04 against 0.54 J/m²). The dipole is unchecked. Where two metals' barriers were calculated to differ by 0.65 eV or more, the measured difference was typically a third of that, so a ranking of metals is the calculation's, and may not hold in real contacts. The 25 electron barriers that were calculated at 0.6 eV or less, with 1.5 eV or more for holes, were 0.5 eV too low on average. About a fifth of the library was added after this comparison: most of its magnets, ordered alloys and semimetals, every crystal of over 24 atoms, and those with Pr, Nd or a noble gas. Eleven electron barriers with those metals, seven of them Cr's, were then 0.77 eV off, or 0.43 without Cr on BN, which was 2.2 eV too low. Three more were stopped unfinished.", "properties": {"electron barrier": {"bar": "missed, with an error in a change of substrate of 0.63 eV, against a bar of 0.40 and 1.31 for predicting no change", "least_change_taken_as_resolved": "0.65 eV"}, "hole barrier": {"bar": "missed, with an error in a change of substrate of 0.80 eV, against a bar of 0.40 and 1.71 for predicting no change", "least_change_taken_as_resolved": "0.8 eV"}}, "failed": {"a barrier's change between two metals on one substrate": "an error of 0.44 eV, against a bar of 0.40 and 0.38 for predicting no change", "work of separation": "an error in a change of 1.04 J/m², against a bar of 0.45 and 0.54 for predicting no change"}}, "known_limit": "Against measurements of liquid metals on crystals with a gap, this method's works of separation did worse than predicting no change. They are those of ideal, clean faces, and can be many times the measured ones, above all on diamond, SiC and nitrides.", "warnings": ["Nothing tests how far the two crystals would react in time, or whether this interface could be grown. Other faces, endings or oxygen contents can give very different values."], "caution": "Some of these results are doubtful; see the notes after them.", "substrate": {"formula": "InNbO4", "space_group": "P2/c", "lattice_lengths_A": [4.849, 5.783, 5.146], "face": "(110)", "cells_in_the_ending": 1, "outer_planes_before_relaxing": "InNbO₂, O₂ at 0.8 Å, O₂ at 2.0 Å, InNbO₂ at 2.7 Å", "on_the_relaxed_bare_face": "each element's outermost atom lies at a depth of 0.0 Å for O, 0.6 Å for In and 0.7 Å for Nb", "hse06_gap_eV": 4.87, "r2scan_rvv10_gap_without_spin_orbit_coupling_eV": 3.82, "spin_orbit_coupling_included": true, "bare_ionisation_energy_eV": 8.07, "bare_electron_affinity_eV": 3.2}, "film": {"formula": "LaMg", "space_group": "Pm-3m", "lattice_lengths_A": [3.963, 3.963, 3.963], "face": "(100)", "cells_in_the_ending": 1, "outer_planes_before_relaxing": "La, Mg at 2.0 Å", "on_the_relaxed_bare_face": "each element's outermost atom lies at a depth of 0.0 Å for La and 2.0 Å for Mg", "note": "The lattice lengths are the unstrained crystal's, and the bare levels the strained film's.", "bare_work_function_eV": 2.65}, "fit": "8 cells of LaMg(100) on 3 of InNbO₄(110), with [010] along [1-10], in 116.5 Å² and 228 atoms; the film is strained by −2.5% and −4.9% in the plane and +5.9% along its normal", "values": {"electron_barrier_eV": 0.38, "hole_barrier_eV": 4.49, "work_of_separation_J_per_m2": 3.04, "shortest_distance_across_A": 2.29, "interface_dipole_eV": -0.92}, "standard_errors": {}, "definitions": {"electron_barrier_eV": "The substrate's conduction edge less the Fermi level.", "hole_barrier_eV": "The Fermi level less the substrate's valence edge.", "work_of_separation_J_per_m2": "The energy to part the interface into two relaxed slabs, with the film still strained.", "shortest_distance_across_A": "The shortest distance between an atom of the substrate and one of the film.", "interface_dipole_eV": "How far joining raises the film's levels against the substrate's, from where a common vacuum level puts them."}, "search": ["the learned potential PET-MAD, with D3's dispersion, relaxed 32 placings of 2 pairs of endings, and has a work of separation of 3.04 J/m² for this one", "InNbO₄ ends, before relaxing and in one cell of its face, in InNbO₂, O₂ at 0.8 Å, O₂ at 2.0 Å, InNbO₂ at 2.7 Å", "LaMg ends, before relaxing and in one cell of its face, in La, Mg at 2.0 Å"], "other_endings": ["in the same DFT with LaMg ending in Mg, La at 2.0 Å, which ranks 0.45 J/m² behind: electron barrier 0.37 eV, hole barrier 4.49 eV, dipole −0.18 eV and work of separation 2.58 J/m², with a bare work function of 3.39 eV for LaMg and Mg–O nearest across (its joined cell's furthest atom, of O, moved 2.55 Å; less sure, for charge in r²SCAN's own bands, a rearranged joined cell, the start of a reaction or of mixing and an unsettled relaxation)"], "bonding": "shortest distance across 2.29 Å (La–O, the film's atom first); contacts within 1.17 times their covalent radii and 0.7 Å of both atoms' shortest: La–O 17.2 per nm² at 2.29–2.67 Å, La–Nb 0.9 per nm² at 3.06 Å", "structure": {"cell_A": [[-0.087, 7.547, 0.0], [-15.439, 0.0, 0.0], [0.0, 0.0, 44.8]], "symbols": "O O Nb In O O O O In Nb O O O O Nb In O O O O In Nb O O O O Nb In O O O O In Nb O O O O Nb In O O O O In Nb O O O O Nb In O O O O In Nb O O O O Nb In O O O O In Nb O O O O Nb In O O O O In Nb O O O O Nb In O O O O In Nb O O O O Nb In O O O O In Nb O O O O Nb In O O O O In Nb O O O O Nb In O O O O In Nb O O O O Nb In O O O O In Nb O O O O Nb In O O O O In Nb O O O O Nb In O O O O In Nb O O O O Nb In O O O O In Nb O O Mg La Mg La Mg La Mg La Mg La Mg La Mg La Mg La Mg La Mg La Mg La Mg La Mg La Mg La Mg La Mg La Mg La Mg La Mg La Mg La Mg La Mg La Mg La Mg La", "substrate_atoms": 180, "positions_from_the_learned_potential_A": [[-8.54, 4.56, 7.23], [-9.01, 1.05, 7.17], [-9.02, 2.82, 7.88], [-8.75, 6.58, 7.8], [-5.59, 3.19, 8.29], [-6.89, 7.21, 8.43], [-8.15, 2.55, 9.52], [-9.77, 6.24, 9.61], [-6.31, 3.42, 10.22], [-6.29, 7.19, 10.15], [-5.48, 1.37, 10.41], [-7.24, 5.29, 10.43], [-7.85, 0.0, 11.22], [-9.66, 3.93, 11.29], [-8.87, 5.63, 11.5], [-8.86, 1.82, 11.51], [-5.34, 6.62, 12.02], [-7.1, 2.85, 12.18], [-8.12, 5.52, 13.22], [-9.83, 1.75, 13.37], [-6.35, 6.56, 13.88], [-6.3, 2.77, 13.89], [-5.55, 4.48, 14.09], [-7.26, 0.85, 14.13], [-7.92, 3.1, 14.98], [-9.72, 7.02, 15.01], [-8.88, 1.18, 15.21], [-8.92, 4.94, 15.23], [-5.35, 2.2, 15.73], [-7.15, 5.98, 15.88], [-8.12, 1.09, 16.94], [-9.92, 4.87, 17.09], [-6.35, 2.12, 17.59], [-6.39, 5.88, 17.6], [-5.55, 0.05, 17.81], [-7.34, 3.97, 17.84], [-8.01, 6.21, 18.69], [-9.72, 2.59, 18.72], [-8.96, 4.3, 18.93], [-8.92, 0.51, 18.94], [-5.44, 5.31, 19.45], [-7.15, 1.55, 19.6], [-8.3, 4.18, 20.69], [-9.84, 0.47, 20.88], [-6.53, 5.25, 21.17], [-6.32, 1.43, 21.26], [-5.66, 3.19, 21.47], [-7.49, 7.14, 21.59], [-7.84, 1.82, 22.68], [-10.03, 5.85, 22.66], [-8.96, 7.44, 22.86], [-9.13, 3.54, 22.64], [-5.29, 1.06, 23.15], [-7.44, 4.65, 23.12], [-7.65, 7.08, 24.3], [-10.02, 4.01, 24.61], [-6.66, 1.82, 24.61], [-6.29, 5.47, 24.37], [-5.16, 6.26, 25.85], [-7.28, 4.72, 25.96], [-3.39, 4.56, 7.23], [-3.86, 1.05, 7.17], [-3.87, 2.82, 7.88], [-3.61, 6.58, 7.8], [-0.44, 3.19, 8.29], [-1.75, 7.21, 8.43], [-3.0, 2.55, 9.52], [-4.62, 6.24, 9.61], [-1.17, 3.42, 10.22], [-1.14, 7.19, 10.15], [-0.33, 1.37, 10.41], [-2.09, 5.29, 10.43], [-2.71, 0.0, 11.22], [-4.52, 3.93, 11.29], [-3.73, 5.63, 11.5], [-3.72, 1.82, 11.51], [-0.2, 6.62, 12.02], [-1.95, 2.85, 12.18], [-2.97, 5.52, 13.22], [-4.68, 1.75, 13.37], [-1.2, 6.56, 13.88], [-1.16, 2.77, 13.89], [-0.4, 4.48, 14.09], [-2.11, 0.85, 14.13], [-2.78, 3.1, 14.98], [-4.57, 7.02, 15.01], [-3.73, 1.18, 15.21], [-3.77, 4.94, 15.23], [-0.2, 2.2, 15.73], [-2.0, 5.98, 15.88], [-2.97, 1.09, 16.94], [-4.77, 4.87, 17.09], [-1.2, 2.12, 17.59], [-1.24, 5.88, 17.6], [-0.4, 0.05, 17.81], [-2.2, 3.97, 17.84], [-2.86, 6.21, 18.69], [-4.57, 2.59, 18.72], [-3.82, 4.3, 18.93], [-3.77, 0.51, 18.94], [-0.29, 5.31, 19.45], [-2.0, 1.55, 19.6], [-3.12, 4.27, 20.73], [-4.78, 0.41, 20.79], [-1.29, 5.22, 21.28], [-1.22, 1.43, 21.3], [-0.48, 3.15, 21.57], [-2.24, 7.09, 21.61], [-2.84, 1.82, 22.4], [-4.98, 5.85, 22.73], [-3.81, 7.52, 22.75], [-3.94, 3.63, 22.65], [-0.1, 0.95, 23.26], [-2.17, 4.56, 23.33], [-3.05, 7.34, 24.37], [-5.14, 3.8, 24.42], [-0.61, 1.62, 25.36], [-1.2, 4.54, 24.94], [-0.67, 6.19, 25.76], [-2.79, 4.55, 26.21], [-13.68, 4.56, 7.23], [-14.16, 1.05, 7.17], [-14.17, 2.82, 7.88], [-13.9, 6.58, 7.8], [-10.74, 3.19, 8.29], [-12.04, 7.21, 8.43], [-13.29, 2.55, 9.52], [-14.91, 6.24, 9.61], [-11.46, 3.42, 10.22], [-11.44, 7.19, 10.15], [-10.62, 1.37, 10.41], [-12.39, 5.29, 10.43], [-13.0, 0.0, 11.22], [-14.81, 3.93, 11.29], [-14.02, 5.63, 11.5], [-14.01, 1.82, 11.51], [-10.49, 6.62, 12.02], [-12.25, 2.85, 12.18], [-13.27, 5.52, 13.22], [-14.98, 1.75, 13.37], [-11.49, 6.56, 13.88], [-11.45, 2.77, 13.89], [-10.69, 4.48, 14.09], [-12.4, 0.85, 14.13], [-13.07, 3.1, 14.98], [-14.87, 7.02, 15.01], [-14.02, 1.18, 15.21], [-14.07, 4.94, 15.23], [-10.5, 2.2, 15.73], [-12.29, 5.98, 15.88], [-13.27, 1.09, 16.94], [-15.06, 4.87, 17.09], [-11.49, 2.12, 17.59], [-11.54, 5.88, 17.6], [-10.69, 0.05, 17.81], [-12.49, 3.97, 17.84], [-13.16, 6.21, 18.69], [-14.87, 2.59, 18.72], [-14.11, 4.3, 18.93], [-14.07, 0.51, 18.94], [-10.58, 5.31, 19.45], [-12.29, 1.55, 19.6], [-13.39, 4.19, 20.68], [-14.99, 0.46, 20.86], [-11.63, 5.27, 21.2], [-11.47, 1.42, 21.26], [-10.82, 3.21, 21.47], [-12.53, 7.15, 21.57], [-12.99, 1.78, 22.62], [-15.02, 5.73, 22.52], [-14.17, 7.4, 22.71], [-14.12, 3.6, 22.63], [-10.31, 1.18, 23.18], [-12.38, 4.67, 23.19], [-13.11, 7.01, 24.32], [-14.85, 3.75, 24.64], [-11.77, 1.51, 24.76], [-11.33, 5.45, 24.55], [-10.33, 6.94, 25.14], [-12.13, 5.12, 26.26], [-7.93, 1.45, 37.63], [-9.93, 7.11, 35.51], [-7.93, 1.46, 33.4], [-9.93, 7.15, 31.23], [-7.86, 1.72, 29.31], [-10.2, 7.18, 27.47], [-4.07, 1.45, 37.63], [-6.07, 7.11, 35.51], [-4.07, 1.46, 33.4], [-6.17, 7.19, 31.47], [-4.42, 1.24, 29.15], [-7.0, 7.13, 27.04], [-0.21, 1.45, 37.63], [-2.21, 7.11, 35.51], [-0.21, 1.46, 33.4], [-2.17, 7.18, 31.24], [-15.29, 1.12, 29.18], [-2.92, 6.87, 26.63], [-11.79, 1.45, 37.63], [-13.79, 7.11, 35.51], [-11.79, 1.46, 33.4], [-13.6, 7.09, 31.32], [-11.93, 1.66, 29.17], [-14.06, 6.84, 26.6], [-7.97, 5.23, 37.63], [-9.88, 3.34, 35.51], [-7.97, 5.23, 33.4], [-9.95, 3.33, 31.35], [-7.89, 5.13, 29.47], [-9.21, 3.6, 26.79], [-4.11, 5.23, 37.63], [-6.02, 3.34, 35.51], [-4.11, 5.23, 33.4], [-5.94, 3.31, 31.39], [-4.29, 5.44, 29.52], [-5.22, 3.81, 26.82], [-0.25, 5.23, 37.63], [-2.16, 3.34, 35.51], [-0.25, 5.23, 33.4], [-2.17, 3.25, 31.24], [-15.5, 5.34, 29.31], [-1.98, 3.12, 27.91], [-11.83, 5.23, 37.63], [-13.74, 3.34, 35.51], [-11.83, 5.23, 33.4], [-13.85, 3.3, 31.34], [-11.93, 5.0, 29.27], [-13.67, 3.29, 26.85]], "relaxed_positions_A": [[-8.54, 4.56, 7.23], [-9.01, 1.05, 7.17], [-9.02, 2.82, 7.88], [-8.75, 6.58, 7.8], [-5.59, 3.19, 8.29], [-6.89, 7.21, 8.43], [-8.15, 2.55, 9.52], [-9.77, 6.24, 9.61], [-6.31, 3.42, 10.22], [-6.29, 7.19, 10.15], [-5.48, 1.37, 10.41], [-7.24, 5.29, 10.43], [-7.85, 0.0, 11.22], [-9.66, 3.93, 11.29], [-8.87, 5.63, 11.5], [-8.86, 1.82, 11.51], [-5.34, 6.62, 12.02], [-7.1, 2.85, 12.18], [-8.12, 5.52, 13.22], [-9.83, 1.75, 13.37], [-6.35, 6.56, 13.88], [-6.3, 2.77, 13.89], [-5.55, 4.48, 14.09], [-7.26, 0.85, 14.13], [-7.92, 3.1, 14.98], [-9.72, 7.02, 15.01], [-8.88, 1.18, 15.21], [-8.92, 4.94, 15.23], [-5.35, 2.2, 15.73], [-7.15, 5.98, 15.88], [-8.12, 1.09, 16.94], [-9.92, 4.87, 17.09], [-6.35, 2.12, 17.59], [-6.39, 5.88, 17.6], [-5.55, 0.05, 17.81], [-7.34, 3.97, 17.84], [-8.01, 6.21, 18.69], [-9.72, 2.59, 18.72], [-8.96, 4.3, 18.93], [-8.92, 0.51, 18.94], [-5.44, 5.31, 19.45], [-7.15, 1.55, 19.6], [-8.3, 4.2, 20.67], [-9.86, 0.43, 20.85], [-6.5, 5.22, 21.23], [-6.31, 1.42, 21.28], [-5.64, 3.18, 21.44], [-7.47, 7.12, 21.54], [-7.81, 1.82, 22.66], [-10.02, 5.83, 22.72], [-8.94, 7.43, 22.82], [-9.13, 3.55, 22.7], [-5.29, 1.05, 23.14], [-7.42, 4.63, 23.15], [-7.73, 7.09, 24.3], [-10.06, 4.0, 24.65], [-6.61, 1.85, 24.63], [-6.25, 5.49, 24.38], [-5.1, 6.21, 25.88], [-7.27, 4.71, 26.07], [-3.39, 4.56, 7.23], [-3.86, 1.05, 7.17], [-3.87, 2.82, 7.88], [-3.61, 6.58, 7.8], [-0.44, 3.19, 8.29], [-1.75, 7.21, 8.43], [-3.0, 2.55, 9.52], [-4.62, 6.24, 9.61], [-1.17, 3.42, 10.22], [-1.14, 7.19, 10.15], [-0.33, 1.37, 10.41], [-2.09, 5.29, 10.43], [-2.71, 0.0, 11.22], [-4.52, 3.93, 11.29], [-3.73, 5.63, 11.5], [-3.72, 1.82, 11.51], [-0.2, 6.62, 12.02], [-1.95, 2.85, 12.18], [-2.97, 5.52, 13.22], [-4.68, 1.75, 13.37], [-1.2, 6.56, 13.88], [-1.16, 2.77, 13.89], [-0.4, 4.48, 14.09], [-2.11, 0.85, 14.13], [-2.78, 3.1, 14.98], [-4.57, 7.02, 15.01], [-3.73, 1.18, 15.21], [-3.77, 4.94, 15.23], [-0.2, 2.2, 15.73], [-2.0, 5.98, 15.88], [-2.97, 1.09, 16.94], [-4.77, 4.87, 17.09], [-1.2, 2.12, 17.59], [-1.24, 5.88, 17.6], [-0.4, 0.05, 17.81], [-2.2, 3.97, 17.84], [-2.86, 6.21, 18.69], [-4.57, 2.59, 18.72], [-3.82, 4.3, 18.93], [-3.77, 0.51, 18.94], [-0.29, 5.31, 19.45], [-2.0, 1.55, 19.6], [-3.1, 4.25, 20.68], [-4.77, 0.39, 20.78], [-1.28, 5.2, 21.33], [-1.21, 1.41, 21.31], [-0.45, 3.14, 21.52], [-2.25, 7.07, 21.59], [-2.8, 1.79, 22.42], [-4.89, 5.78, 22.7], [-3.82, 7.49, 22.76], [-3.91, 3.6, 22.68], [-0.11, 0.95, 23.21], [-2.11, 4.53, 23.31], [-3.04, 7.36, 24.37], [-5.13, 3.74, 24.43], [-0.85, 1.58, 25.21], [-1.16, 4.63, 24.96], [-0.67, 6.35, 25.57], [-2.74, 4.61, 26.14], [-13.68, 4.56, 7.23], [-14.16, 1.05, 7.17], [-14.17, 2.82, 7.88], [-13.9, 6.58, 7.8], [-10.74, 3.19, 8.29], [-12.04, 7.21, 8.43], [-13.29, 2.55, 9.52], [-14.91, 6.24, 9.61], [-11.46, 3.42, 10.22], [-11.44, 7.19, 10.15], [-10.62, 1.37, 10.41], [-12.39, 5.29, 10.43], [-13.0, 0.0, 11.22], [-14.81, 3.93, 11.29], [-14.02, 5.63, 11.5], [-14.01, 1.82, 11.51], [-10.49, 6.62, 12.02], [-12.25, 2.85, 12.18], [-13.27, 5.52, 13.22], [-14.98, 1.75, 13.37], [-11.49, 6.56, 13.88], [-11.45, 2.77, 13.89], [-10.69, 4.48, 14.09], [-12.4, 0.85, 14.13], [-13.07, 3.1, 14.98], [-14.87, 7.02, 15.01], [-14.02, 1.18, 15.21], [-14.07, 4.94, 15.23], [-10.5, 2.2, 15.73], [-12.29, 5.98, 15.88], [-13.27, 1.09, 16.94], [-15.06, 4.87, 17.09], [-11.49, 2.12, 17.59], [-11.54, 5.88, 17.6], [-10.69, 0.05, 17.81], [-12.49, 3.97, 17.84], [-13.16, 6.21, 18.69], [-14.87, 2.59, 18.72], [-14.11, 4.3, 18.93], [-14.07, 0.51, 18.94], [-10.58, 5.31, 19.45], [-12.29, 1.55, 19.6], [-13.37, 4.19, 20.65], [-15.01, 0.42, 20.83], [-11.59, 5.26, 21.25], [-11.47, 1.42, 21.29], [-10.79, 3.2, 21.47], [-12.54, 7.13, 21.54], [-12.99, 1.77, 22.59], [-15.0, 5.71, 22.52], [-14.15, 7.39, 22.71], [-14.12, 3.59, 22.64], [-10.29, 1.15, 23.19], [-12.41, 4.69, 23.18], [-13.13, 7.06, 24.32], [-14.88, 3.68, 24.62], [-11.64, 1.41, 24.91], [-11.39, 5.42, 24.61], [-10.52, 6.95, 25.35], [-12.34, 4.97, 26.2], [-8.02, 1.39, 37.78], [-10.02, 7.05, 35.67], [-8.02, 1.39, 33.56], [-10.0, 7.1, 31.35], [-7.9, 1.64, 29.35], [-10.26, 7.18, 27.66], [-4.16, 1.39, 37.78], [-6.16, 7.05, 35.67], [-4.16, 1.39, 33.56], [-6.24, 7.1, 31.54], [-4.44, 1.24, 29.26], [-7.09, 7.03, 26.9], [-0.3, 1.39, 37.78], [-2.3, 7.05, 35.67], [-0.3, 1.39, 33.56], [-2.21, 7.07, 31.38], [-15.39, 1.07, 29.3], [-2.97, 6.93, 26.67], [-11.88, 1.39, 37.78], [-13.88, 7.05, 35.67], [-11.88, 1.39, 33.56], [-13.73, 7.02, 31.52], [-12.12, 1.6, 29.34], [-14.1, 6.78, 26.59], [-8.07, 5.16, 37.78], [-9.98, 3.28, 35.67], [-8.07, 5.17, 33.56], [-10.03, 3.26, 31.41], [-7.96, 5.07, 29.51], [-9.13, 3.52, 26.72], [-4.21, 5.16, 37.78], [-6.12, 3.28, 35.67], [-4.21, 5.17, 33.56], [-6.08, 3.26, 31.53], [-4.35, 5.35, 29.58], [-5.14, 3.76, 26.77], [-0.35, 5.16, 37.78], [-2.26, 3.28, 35.67], [-0.35, 5.17, 33.56], [-2.27, 3.25, 31.36], [-15.53, 5.3, 29.32], [-1.96, 3.12, 27.84], [-11.93, 5.16, 37.78], [-13.84, 3.28, 35.67], [-11.93, 5.17, 33.56], [-13.96, 3.27, 31.53], [-12.08, 4.96, 29.38], [-13.84, 3.19, 26.79]], "largest_force_eV_per_A": 0.061}, "notes_on_the_results": {"warnings": ["The joined cell has rearranged, moving an atom of O in InNbO₄ by 2.5 Å, and another search could end elsewhere.", "The crystals have begun to react or mix, and the values include that. These atoms have lost at least half of their shortest bonds to their own crystal, and are bonded to the other: 4 O of InNbO₄ (from In to La) and 1 In of InNbO₄ (from O to La)."]}, "run_times": ["structure search with the learned potential PET-MAD and D3 (228 atoms): 758 s on 16 vCPUs (AMD EPYC).", "r²SCAN+rVV10 potentials and edges of a bulk crystal in our DFT code (12 atoms): 7 s on 16 vCPUs (AMD EPYC).", "HSE06 band edges of a bulk crystal in our DFT code (12 atoms): 10 s on 16 vCPUs (AMD EPYC).", "r²SCAN+rVV10 relaxation of a slab in our DFT code, 2 runs (180 to 228 atoms): 206 to 2,079 s each on 16 vCPUs (Intel Xeon).", "r²SCAN+rVV10 single point of a slab in our DFT code, 2 runs (180 to 228 atoms): 131 to 938 s each on 16 vCPUs (AMD EPYC, Intel Xeon).", "r²SCAN+rVV10 relaxation of a slab in our DFT code, 5 runs (48 to 228 atoms): 103 to 17,088 s each on 16 vCPUs (AMD EPYC, Intel Xeon).", "r²SCAN+rVV10 single point of a slab in our DFT code, 3 runs (48 to 228 atoms): 113 to 6,265 s each on 16 vCPUs (AMD EPYC, Intel Xeon)."]}